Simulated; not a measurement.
{"solid": "Nb2P", "about": "A crystal that was tested as a rival to conductors in their atomic layer deposition. It may be unstable, or no solid at these temperatures. It was relaxed from a database's structure, with no shaking. No other forms were searched, so this needn't be the lowest or the usual one.", "method": "Plane-wave PAW DFT, with no Hubbard U or spin–orbit coupling. rev-vdW-DF2 made the structures, and the other functionals are single points on those. Each energy had a search for lower electronic states, and is extrapolated to no smearing. optB88-vdW is close kin to rev-vdW-DF2, so their agreement shows little, and RPBE has no dispersion, which leaves layered and molecular crystals strained or unbound. Every functional's thermal terms come from rev-vdW-DF2's harmonic phonons (by phonopy), at a fixed volume, with no electronic, magnetic or configurational entropy. Melting, sublimation and other changes of phase are ignored.", "lab_check": "This sort of solid hasn't been checked against measurements here.", "formation_in_eV_an_atom": {"from": "solid Nb and black phosphorus", "static_energy": {"rev-vdW-DF2": -0.854, "r²SCAN+rVV10": -0.95, "optB88-vdW": -0.809, "RPBE": -0.846}, "agreement_on_that": "The methods agree on the sign, and range over 0.14 eV an atom, or 16% of their mean.", "enthalpy_at_298_K": {"rev-vdW-DF2": -0.852, "r²SCAN+rVV10": -0.947, "optB88-vdW": -0.806, "RPBE": -0.843}, "free_energy_at_200_°C": {"rev-vdW-DF2": -0.819, "r²SCAN+rVV10": -0.915, "optB88-vdW": -0.774, "RPBE": -0.811}, "free_energy_at_300_°C": {"rev-vdW-DF2": -0.812, "r²SCAN+rVV10": -0.908, "optB88-vdW": -0.767, "RPBE": -0.804}, "free_energy_at_400_°C": {"rev-vdW-DF2": -0.805, "r²SCAN+rVV10": -0.9, "optB88-vdW": -0.76, "RPBE": -0.797}}, "in_rev-vdW-DF2": {"space_group": "Pmma (51)", "volume_in_Å³_an_atom": 15.93, "shortest_distances_in_Å": {"Nb–Nb": 2.821, "Nb–P": 2.459}, "structure": {"cell": {"a_Å": 18.016, "b_Å": 3.443, "c_Å": 13.863, "alpha": 90.0, "beta": 90.0, "gamma": 90.0}, "fractional_positions": "Nb 0.5619 0.0000 0.3432; Nb 0.4381 0.0000 0.6568; Nb 0.9381 0.0000 0.3432; Nb 0.0619 0.0000 0.6568; Nb 0.6207 0.0000 0.5697; Nb 0.3793 0.0000 0.4303; Nb 0.8793 0.0000 0.5697; Nb 0.1207 0.0000 0.4303; Nb 0.5009 0.5000 0.1612; Nb 0.4991 0.5000 0.8388; Nb 0.9991 0.5000 0.1612; Nb 0.0009 0.5000 0.8388; Nb 0.6430 0.5000 0.0037; Nb 0.3570 0.5000 0.9963; Nb 0.8570 0.5000 0.0037; Nb 0.1430 0.5000 0.9963; Nb 0.6653 0.5000 0.2406; Nb 0.3347 0.5000 0.7594; Nb 0.8347 0.5000 0.2406; Nb 0.1653 0.5000 0.7594; Nb 0.1626 0.5000 0.2382; Nb 0.8374 0.5000 0.7618; Nb 0.3374 0.5000 0.2382; Nb 0.6626 0.5000 0.7618; Nb 0.7500 0.0000 0.1180; Nb 0.2500 0.0000 0.8820; Nb 0.7500 0.0000 0.3861; Nb 0.2500 0.0000 0.6139; Nb 0.7500 0.0000 0.8887; Nb 0.2500 0.0000 0.1113; Nb 0.7500 0.5000 0.5607; Nb 0.2500 0.5000 0.4393; Nb 0.5000 0.5000 0.5000; Nb 0.0000 0.5000 0.5000; Nb 0.5000 0.0000 0.0000; Nb 0.0000 0.0000 0.0000; P 0.6038 0.0000 0.1365; P 0.3962 0.0000 0.8635; P 0.8962 0.0000 0.1365; P 0.1038 0.0000 0.8635; P 0.1045 0.0000 0.1274; P 0.8955 0.0000 0.8726; P 0.3955 0.0000 0.1274; P 0.6045 0.0000 0.8726; P 0.6438 0.5000 0.4316; P 0.3562 0.5000 0.5684; P 0.8562 0.5000 0.4316; P 0.1438 0.5000 0.5684; P 0.0454 0.5000 0.3291; P 0.9546 0.5000 0.6709; P 0.4546 0.5000 0.3291; P 0.5454 0.5000 0.6709; P 0.7500 0.0000 0.6901; P 0.2500 0.0000 0.3099"}, "phonons": {"atoms_in_the_supercell": 162, "highest_in_cm⁻¹_with_no_LO–TO_splitting": 447, "zero_point_energy_in_eV_an_atom": 0.044, "entropy_at_298_K_in_J/K_a_mole_of_formula_units": 76.6}}, "run_times": ["rev-vdW-DF2 relaxation of a crystal (54 atoms): 42 s on 16 vCPUs (AMD EPYC).", "rev-vdW-DF2 single point, with a search for lower electronic states (54 atoms): 91 s on 16 vCPUs (AMD EPYC).", "r²SCAN+rVV10 single point, with a search for lower electronic states (54 atoms): 166 s on 16 vCPUs (AMD EPYC).", "optB88-vdW single point, with a search for lower electronic states (54 atoms): 99 s on 16 vCPUs (AMD EPYC).", "RPBE single point, with a search for lower electronic states (54 atoms): 81 s on 16 vCPUs (AMD EPYC).", "rev-vdW-DF2 forces for phonopy's finite displacements, in the DFT code (162 atoms): 2,832 s on 16 vCPUs (AMD EPYC)."]}